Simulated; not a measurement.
{"title": "K dissolved in Ti₃SiC₂", "series": ["Guests in Ti₃SiC₂, on the Si site", "Guests in Ti₃SiC₂, on the Ti site", "K in conducting carbides, on a metal's site", "K in conducting carbides, on a non-metal's site"], "method": "Plane-wave PAW DFT in our DFT code, in a neutral periodic cell of the ideal crystal, of fixed size, at 0 K, with no zero-point energy or spin–orbit coupling. The learned potential PET-OMat-S 1.0 proposed starting structures, and gives none of the values. r²SCAN relaxed them with quicker settings: a 2×2×2 k-mesh, a smearing of 0.2 eV, coarser grids, larger cores for a host's late metals, and plane waves that fade out around 390 eV. r²SCAN's energies are single points at those structures, on a 6×6×4 mesh (interpolated from a coarser one) with that cutoff at 390 eV and a search for lower electronic and magnetic states, and are extrapolated from a smearing of 0.1 eV to none. PBEsol, RPBE and optB86b-vdW gave single points on the coarse mesh, with spin only where r²SCAN has moments and with those structures stretched to each one's own lattice, and take r²SCAN's correction for the mesh.", "definitions": "A solution energy is that of putting one guest atom in the crystal, and is positive where that costs energy. The guest comes from body-centred cubic K. A removed host atom joins its own pure element (hexagonal close-packed Ti; diamond-cubic Si; diamond), so energies for different sites aren't for one equilibrium. A relaxation volume is by how much the defect would swell the crystal at a fixed shape (which the bulk modulus also assumes), from the cell's pressure. The strain energy is roughly what that swelling would take off the solution energy, and hasn't been taken off.", "known_errors": "These solution energies haven't been checked against measurements. In tests, a final mesh 1.6 times as dense moved 9 solution energies by 0.03 eV on average (0.9% of their size, and 0.06 eV at most). Cells of twice the size moved 15 solution energies by 0.05 eV on average (1.4% of their size, and 0.19 eV at most). VASP in our DFT code's place moved 9 solution energies by 0.01 eV on average (0.3% of their size, and 0.03 eV at most).", "host": {"name": "Ti₃SiC₂", "structure": "layered MAX phase", "space_group": "P6_3/mmc (194)", "r²SCAN lattice constants, Å": [3.067, 3.067, 17.681], "r²SCAN bulk modulus, GPa": 193, "supercell": "192 sites, at least 12.27 Å from their images", "formation energy, eV per atom": {"r²SCAN": -0.97, "PBEsol": -0.93, "RPBE": -0.86, "optB86b-vdW": -0.93}, "r²SCAN mean Bader charges, e": {"Ti": 1.62, "Si": -1.04, "C": -1.92}}, "sites": {"on the Ti site": {"solution energy, eV": {"against pure Ti": {"r²SCAN": 5.98, "PBEsol": 6.4, "RPBE": 6.09, "optB86b-vdW": 6.13}}, "agreement": "r²SCAN, PBEsol, RPBE and optB86b-vdW put it from 5.98 to 6.40 eV, a spread of 7% of r²SCAN's value.", "in r²SCAN": {"guest's nearest atoms' distances, Å": {"C": [2.74, 2.74, 2.75], "Si": [2.92, 2.93, 2.93], "Ti": [3.18, 3.24, 3.24, 3.24, 3.24, 3.24, 3.25]}, "guest's Bader charge, e": 0.63, "guest's Bader volume, Å³": 15.3, "guest's moment, μB": 0.0, "relaxation volume, Å³": 14.9, "those distances in the perfect crystal, Å": {"C": [2.09, 2.09, 2.09], "Si": [2.7, 2.7, 2.7]}, "guest's distance from the site, Å": 0.93, "largest move of a host atom, Å": 0.94, "strain energy of the fixed cell, eV": 0.06, "atoms around the guest (x y z from it, Å)": "C 0.00 -1.84 2.04; C 1.59 0.92 2.03; C -1.60 0.92 2.04; Si 0.00 2.70 -1.13; Si -2.34 -1.35 -1.13; Si 2.35 -1.35 -1.13; Ti 0.00 0.00 -3.18; Ti 1.52 -2.69 0.97; Ti 3.09 0.03 0.97; Ti -1.53 -2.69 0.97; Ti 1.57 2.67 0.97; Ti -3.10 0.03 0.97; Ti -1.57 2.67 0.97", "each Wyckoff site's energy over the lowest, with the quicker settings, eV": [["2a", 4.49], ["4f", 0.0]]}}, "on the Si site": {"solution energy, eV": {"against pure Si": {"r²SCAN": 4.53, "PBEsol": 4.72, "RPBE": 4.74, "optB86b-vdW": 4.45}}, "agreement": "r²SCAN, PBEsol, RPBE and optB86b-vdW put it from 4.45 to 4.74 eV, a spread of 6% of r²SCAN's value.", "in r²SCAN": {"guest's nearest atoms' distances, Å": {"Ti": [2.83, 2.83, 2.83, 2.83, 2.83, 2.83], "Si": [3.12, 3.12, 3.12, 3.12, 3.12, 3.12], "C": [3.59, 3.59, 3.59, 3.59, 3.59, 3.59]}, "guest's Bader charge, e": 0.45, "guest's Bader volume, Å³": 15.0, "guest's moment, μB": 0.0, "relaxation volume, Å³": 11.4, "those distances in the perfect crystal, Å": {"Ti": [2.7, 2.7, 2.7, 2.7, 2.7, 2.7], "Si": [3.07, 3.07, 3.07, 3.07, 3.07, 3.07]}, "guest's distance from the site, Å": 0.0, "largest move of a host atom, Å": 0.16, "strain energy of the fixed cell, eV": 0.03, "atoms around the guest (x y z from it, Å)": "Ti 0.00 -1.89 2.10; Ti 0.00 -1.89 -2.10; Ti 1.63 0.94 -2.10; Ti 1.63 0.95 2.10; Ti -1.64 0.95 -2.11; Ti -1.64 0.95 2.11; Si -1.44 -2.77 0.00; Si 1.68 2.63 0.00; Si 1.44 -2.77 0.00; Si 3.12 0.14 0.00; Si -1.69 2.63 0.00; Si -3.12 0.15 0.00"}}}, "run_times": ["r²SCAN relaxation of the perfect supercell, in our DFT code (192 atoms): 189 s on 16 vCPUs (AMD EPYC).", "r²SCAN single points at the full cutoff, on the fine mesh with a search for lower electronic states, and on the coarse mesh, in our DFT code (192 atoms): 1,131 s on 32 vCPUs (AMD EPYC).", "single points in PBEsol, RPBE, optB86b-vdW, in our DFT code (192 atoms): 349 s on 8 vCPUs (AMD EPYC).", "relaxations of a reference crystal or molecule in each functional, in our DFT code, 10 runs (2 to 12 atoms): 4 to 38 s each on 8 vCPUs (AMD EPYC).", "a search for single sites' forms with the learned potential PET-OMat-S 1.0, which only proposes structures, 2 runs (192 atoms): 83 to 147 s each on 4 vCPUs (AMD EPYC).", "r²SCAN relaxations of one site, in our DFT code, 2 runs (192 atoms): 276 to 476 s each on 8 vCPUs (AMD EPYC 9755).", "r²SCAN single points at the full cutoff, on the fine mesh with a search for lower electronic states, and on the coarse mesh, in our DFT code, 2 runs (192 atoms): 51 to 53 s each on one H100.", "single points in PBEsol, RPBE, optB86b-vdW, in our DFT code, 2 runs (192 atoms): 13 to 16 s each on one H100."]}